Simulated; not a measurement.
{"series": "180° walls in a monolayer of CuInP₂S₆", "what_changes": "the biaxial strain", "about": "These values are gathered from the members' own records, and the series may have further members that aren't given here. A pair of members is compared in the methods that have both. The methods disagree on it if two put it in opposite orders, each by more than any stated margin, and it's otherwise too close to tell if one is within that margin. Signs are counted likewise. A percentage is null where the mean size is within the margin. Agreement between methods doesn't show that they're right.", "quantities": [{"quantity": "the lower wall's energy in the wider stripes, in meV/Å", "methods_and_checks": ["Plane-wave PAW DFT in VASP, for free-standing layers with static nuclei, each in its method's own structure. Each layer's type of structure is assumed, and it may never have been made in that form. These walls weren't checked against measurements."], "members": [{"member": "−2% strain", "r²SCAN+rVV10": -9.14, "PBEsol": -6.64, "LDA": -6.09}, {"member": "0% strain", "r²SCAN+rVV10": -7.76, "PBEsol": -5.48, "LDA": -3.04}, {"member": "+2% strain", "r²SCAN+rVV10": -12.79, "PBEsol": -11.45, "LDA": -7.88}, {"member": "+4% strain", "r²SCAN+rVV10": -21.54, "PBEsol": -21.62, "LDA": -17.68}], "agreement": {"margin": 0.1, "all methods": {"on_each_member's_sign": {"agree": 4, "disagree": 0}, "on_each_pair's_order": {"agree": 6, "disagree": 0}}, "PBEsol against r²SCAN+rVV10": {"on_each_member's_sign": {"agree": 4, "disagree": 0}, "on_each_pair's_order": {"agree": 6, "disagree": 0}, "mean_difference": 1.51, "mean_absolute_difference_as_percent_of_the_mean_size": 12.1, "mean_absolute_difference_in_changes_between_members_as_percent_of_their_mean_size": 19.3}, "LDA against r²SCAN+rVV10": {"on_each_member's_sign": {"agree": 4, "disagree": 0}, "on_each_pair's_order": {"agree": 6, "disagree": 0}, "mean_difference": 4.13, "mean_absolute_difference_as_percent_of_the_mean_size": 32.3, "mean_absolute_difference_in_changes_between_members_as_percent_of_their_mean_size": 14.3}}}]}